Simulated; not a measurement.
{"formula": "CsCmW2O8", "space_group": "C2/c", "property": "effective masses", "method": {"name": "r²SCAN without spin–orbit coupling or phonons, as the bare bands' conductivity masses, averaged over each edge's carriers at 300 K", "program": "The DFT code and BoltzTraP2 26.3.1"}, "notes": ["A carrier's mass is the harmonic mean over directions.", "The distance to the next band is the least at one k-point, among the states within 0.1 eV of the edge.", "The moments are held in their order, which a real crystal may have lost at 300 K. Another order, even of nearly the same energy, can halve or double a heavy mass.", "Values are capped at 50 mₑ. A heavier mass is only rough, and the interpolation's noise can make it far too light.", "In reality an actinide's 5f bands are much changed by spin–orbit coupling and by correlation, which are left out, so the figures for any edge that is made of them are only a rough guide.", "Coordinates of k are in the reciprocal axes of the conventional cell.", "The remaining notes are on the crystal's structure and ground state.", "Rough estimates, from structures that learned potentials relaxed, put some other structures of this formula higher, and DFT didn't calculate them.", "Nearly all the compounds of Cm from which the hull is built are copies of like elements' compounds, so a missing competing phase is likelier than usual.", "In a wide-gap oxide of Ti, V, Nb, Ta, Mo or W, the gap in r²SCAN is typically 0 to 15% below the measured edge of absorption, by our tests.", "With spin–orbit coupling a gap in r²SCAN is usually too narrow, so it needn't be nearer the real one than the gap without.", "r²SCAN can choose the wrong magnetic order, or give one to a crystal that really has none."], "caution": "Some of these results are doubtful; see the notes after them.", "values": {"electron_mass_mₑ": 3.6, "electron_masses_by_direction_mₑ": {"along a": 2.2, "normal to the ab plane": 2.8, "along b": "over 50"}, "electron_density_of_states_mass_mₑ": 5.9, "effective_density_of_conduction_states_at_300_K_per_cm3": 3.6e+20, "conduction_bottom_at": "near k = (0, 0.37, 0)", "distance_to_the_next_conduction_band_of_its_spin_eV": 0.07, "hole_mass_mₑ": 16, "hole_masses_by_direction_mₑ": {"along a": 10, "along b": 18, "normal to the ab plane": 32}, "hole_density_of_states_mass_mₑ": 18, "effective_density_of_valence_states_at_300_K_per_cm3": 1.9e+21, "valence_top_at": "near k = (0.17, 0, 0.27)", "distance_to_the_next_valence_band_of_its_spin_eV": 0.0}, "structure": {"cell": {"a": 10.857, "b": 10.76, "c": 7.683, "beta": 130.32}, "sites": [["Cs", "4e", 0, 0.1959, 0.25], ["Cm", "4e", 0, 0.7735, 0.25], ["W", "8f", 0.1908, 0.4974, 0.7275], ["O", "8f", 0.0235, 0.3949, 0.9721], ["O", "8f", 0.1367, 0.0765, 0.7019], ["O", "8f", 0.1842, 0.4341, 0.4312], ["O", "8f", 0.2298, 0.1554, 0.1368]], "relaxed_in": "r²SCAN", "starting_structure": "a guess, made by putting other elements into another crystal's structure, with its cell estimated from like compounds, by learned potentials and a fit to DFT's volumes"}, "ground_state": {"method": "r²SCAN", "program": "dft", "energy_above_hull_meV_per_atom": 0, "magnetic_order": "antiferromagnetic"}, "notes_on_the_results": {"notes": ["Electrons, whose edge lies at a point near k = (0, 0.37, 0): 2.22 mₑ along a, 2.76 normal to the ab plane and 57 along b, with a harmonic mean of 3.61. Their density-of-states mass, with all bands and valleys, is 5.92 mₑ. At the edge's own wavevector, the next band of its spin lies 0.26 eV higher. Among the states within 0.1 eV of the edge, that vertical distance falls to about 0.07 eV."], "on_the_method": {"known_error": "We have no test on magnets or on bands as narrow as its electrons' and holes', whose masses depend strongly on the functional, and whose real carriers often hop as small polarons."}}, "run_times": {"this_property": ["r²SCAN single point with band energies, 6 runs (24 atoms, 5×5×5 k-mesh, spin-polarised): from 2.0 min (bands at 2 k-points) to 6.7 min (bands at 295 k-points) on 16 vCPUs (Intel Xeon), summing to 25 min.", "BoltzTraP2, band interpolation and Boltzmann transport (24 atoms, 22 bands, 489 irreducible k-points): 8 s on 4 vCPUs (AMD EPYC).", "Together these used 6.6 vCPU-hours."]}}